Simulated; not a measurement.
{"material": "P2₁/c Ba₂TiO₄(10-1) on R-3m RbErO₂(10-14)", "family": "junctions of semiconductors and insulators", "design": {"substrate": "RbErO2", "film": "Ba2TiO4", "fit": 1}, "method": "One abrupt interface between two stoichiometric slabs in vacuum, at 0 K, with the film strained to the substrate. Indices are on the axes of each space group's standard setting. Each crystal was relaxed beforehand in r²SCAN+rVV10 in VASP. The learned potential PET-MAD ranked its faces and endings, and with D3 chose the arrangement, and but for magnetic metals and some other magnets set the film's thinning and inner displacements and each slab's far face, which DFT holds as they are. r²SCAN+rVV10 in our DFT code (PAW, 480 eV, dipole correction) relaxed up to 6 Å on each side of the interface, and the same atoms of each slab alone, for up to three pairs of endings. The values are those of the pair with the highest work of separation less the cost of its two cuts, which is the potential's less what the bare slabs gain in DFT. Band edges are those of the unstrained bulk crystals in HSE06, plus any spin–orbit shift from r²SCAN in VASP, lined up by the atoms' potentials in each slab's middle, and followed to the interface along any field there.", "check_against_measurements": {"summary": "The valence offsets were compared with published measurements on 103 pairs, whatever face was measured, and the conduction offsets on 40, many of them derived from measured gaps. They were 0.91 and 0.93 eV off (root mean square). Half of the valence offsets were within 0.38 eV, but 19 missed by over 1 eV, and the worst by 3.9 eV. Sorted afterwards, those with a face that is said to be made neutral by a partly filled plane, or with a warning of a field, did no better than predicting no change, and those with a gap of over 6 eV were about 1.2 eV off. The work and the dipole are unchecked. About a fifth of the library was added after this comparison: most of its magnets, ordered alloys and semimetals, every crystal of over 24 atoms, and those with Pr, Nd or a noble gas.", "properties": {"valence offset": {"bar": "missed, with a mean error in a change of 0.92 eV, against a bar of 0.35 and 1.76 for predicting no change", "least_change_taken_as_resolved": "0.95 eV"}, "conduction offset": {"bar": "missed, with a mean error in a change of 0.70 eV, against a bar of 0.35 and 1.42 for predicting no change", "least_change_taken_as_resolved": "0.95 eV"}}}, "known_limit": "Where our DFT code holds a lanthanide's 4f shell in the core, it uses pslibrary's PAW files with an added f projector. That projector was set by agreement with VASP, so a repeat in VASP isn't wholly independent.", "warnings": ["The 4f electrons of Er are held in the core, as for a trivalent atom, by pslibrary's PAW files with an added f projector that was set by agreement with VASP.", "Only those faces of Ba₂TiO₄ that have small cells were tried, so it may have one of lower energy.", "Nothing tests how far the two crystals would react in time, or whether this interface could be grown. Other faces, endings or oxygen contents can give very different values."], "caution": "Some of these results are doubtful; see the notes after them.", "substrate": {"formula": "RbErO2", "space_group": "R-3m", "lattice_lengths_A": [3.425, 3.425, 19.4], "face": "(10-14)", "cells_in_the_ending": 1, "outer_planes_before_relaxing": "RbErO, O at 0.5 Å, RbErO at 2.7 Å", "on_the_relaxed_bare_face": "each element's outermost atom lies at a depth of 0.0 Å for Rb, 0.3 Å for O and 0.5 Å for Er", "hse06_gap_eV": 5.09, "r2scan_rvv10_gap_without_spin_orbit_coupling_eV": 4.09, "spin_orbit_coupling_included": true, "bare_ionisation_energy_eV": 4.7, "bare_electron_affinity_eV": -0.38}, "film": {"formula": "Ba2TiO4", "space_group": "P2_1/c", "lattice_lengths_A": [6.095, 7.654, 11.82], "face": "(10-1)", "cells_in_the_ending": 1, "outer_planes_before_relaxing": "O₂, O₂ at 1.2 Å, Ba₄Ti₂ at 1.5 Å, O₂ at 1.8 Å (the cut goes through a plane of O₄, and leaves it partly filled, with O₂)", "on_the_relaxed_bare_face": "each element's outermost atom lies at a depth of 0.0 Å for O, 0.6 Å for Ba and 1.2 Å for Ti", "note": "The lattice lengths are the unstrained crystal's, and the bare levels the strained film's.", "hse06_gap_eV": 5.76, "r2scan_rvv10_gap_without_spin_orbit_coupling_eV": 4.77, "spin_orbit_coupling_included": true, "bare_ionisation_energy_eV": 6.17, "bare_electron_affinity_eV": 0.41}, "fit": "1 cell of Ba₂TiO₄(10-1) on 3 of RbErO₂(10-14), with [010] along [20-2-1], in 77.9 Å² and 180 atoms; the film is strained by −1.0% and −2.1% in the plane and +1.5% along its normal", "values": {"valence_offset_eV": -1.39, "conduction_offset_eV": -0.71, "work_of_separation_J_per_m2": 0.9, "shortest_distance_across_A": 2.29, "interface_dipole_eV": 0.08, "alignment": "staggered (type II), with the lower conduction edge in Ba₂TiO₄ and the higher valence edge in RbErO₂"}, "standard_errors": {}, "definitions": {"valence_offset_eV": "The film's valence edge less the substrate's.", "conduction_offset_eV": "The film's conduction edge less the substrate's.", "work_of_separation_J_per_m2": "The energy to part the interface into two relaxed slabs, with the film still strained.", "shortest_distance_across_A": "The shortest distance between an atom of the substrate and one of the film.", "interface_dipole_eV": "How far joining raises the film's levels against the substrate's, from where a common vacuum level puts them."}, "search": ["the learned potential PET-MAD, with D3's dispersion, relaxed 32 placings, and has a work of separation of 0.90 J/m² for this one", "RbErO₂ ends, before relaxing and in one cell of its face, in RbErO, O at 0.5 Å, RbErO at 2.7 Å", "Ba₂TiO₄ ends, before relaxing and in one cell of its face, in O₂, O₂ at 1.2 Å, Ba₄Ti₂ at 1.5 Å, O₂ at 1.8 Å (the cut goes through a plane of O₄, and leaves it partly filled, with O₂)", "the potential has no spin, and was given Y in place of Er"], "other_endings": [], "bonding": "shortest distance across 2.29 Å (O–Er, the film's atom first); contacts within 1.17 times their covalent radii and 0.7 Å of both atoms' shortest: O–Er 3.9 per nm² at 2.29–2.71 Å, Ba–O 3.9 per nm² at 2.55–3.10 Å, O–Rb 3.9 per nm² at 2.57–3.35 Å, Ti–Rb 1.3 per nm² at 3.57 Å, Ba–Rb 1.3 per nm² at 3.59 Å", "structure": {"cell_A": [[0.0, 7.58, 0.0], [-10.274, 0.0, 0.0], [0.0, 0.0, 51.84]], "symbols": "O Rb Er O O Rb Er O O Rb Er O O Rb Er O O Rb Er O O Rb Er O O Rb Er O O Rb Er O O Rb Er O O Rb Er O O Rb Er O O Rb Er O O Rb Er O O Rb Er O O Rb Er O O Rb Er O O Rb Er O O Rb Er O O Rb Er O O Rb Er O O Rb Er O O Rb Er O O Rb Er O O Rb Er O O O O O Ba Ba Ti Ti Ba Ba O O O O O O O O Ba Ba Ti Ti Ba Ba O O O O O O O O Ba Ba Ti Ti Ba Ba O O O O O O O O Ba Ba Ti Ti Ba Ba O O O O O O O O Ba Ba Ti Ti Ba Ba O O O O O O O O Ba Ba Ti Ti Ba Ba O O O O", "substrate_atoms": 96, "positions_from_the_learned_potential_A": [[-6.85, 6.59, 7.12], [-5.13, 4.24, 6.81], [-5.14, 0.4, 7.39], [-3.43, 1.97, 7.5], [-5.14, 0.58, 9.57], [-6.85, 5.8, 9.78], [-6.85, 2.12, 9.78], [-5.14, 3.58, 10.07], [-6.85, 2.15, 12.13], [-5.14, 7.42, 12.38], [-5.14, 3.63, 12.38], [-3.42, 5.11, 12.63], [-5.14, 3.7, 14.66], [-6.85, 1.39, 14.91], [-6.85, 5.18, 14.91], [-5.14, 6.66, 15.16], [-6.85, 5.25, 17.19], [-5.14, 2.94, 17.44], [-5.14, 6.73, 17.44], [-3.42, 0.63, 17.7], [-5.14, 6.8, 19.72], [-6.85, 4.49, 19.97], [-6.85, 0.7, 19.97], [-5.14, 2.18, 20.23], [-6.86, 0.73, 22.3], [-5.11, 6.06, 22.64], [-5.14, 2.24, 22.54], [-3.44, 3.71, 22.75], [-5.15, 2.32, 24.76], [-6.79, 0.1, 25.3], [-6.82, 3.74, 25.16], [-5.14, 5.25, 25.57], [-3.43, 6.59, 7.12], [-1.7, 4.24, 6.81], [-1.71, 0.4, 7.39], [-0.0, 1.97, 7.5], [-1.71, 0.58, 9.57], [-3.42, 5.8, 9.78], [-3.43, 2.12, 9.78], [-1.71, 3.58, 10.07], [-3.42, 2.15, 12.13], [-1.71, 7.42, 12.38], [-1.71, 3.63, 12.38], [-0.0, 5.11, 12.63], [-1.71, 3.7, 14.66], [-3.42, 1.39, 14.91], [-3.42, 5.18, 14.91], [-1.71, 6.66, 15.16], [-3.42, 5.25, 17.19], [-1.71, 2.94, 17.44], [-1.71, 6.73, 17.44], [-0.0, 0.63, 17.7], [-1.71, 6.8, 19.72], [-3.42, 4.49, 19.97], [-3.42, 0.7, 19.97], [-1.71, 2.18, 20.23], [-3.42, 0.76, 22.27], [-1.72, 6.07, 22.44], [-1.71, 2.24, 22.56], [-10.24, 3.76, 22.8], [-1.64, 2.35, 24.91], [-3.47, 0.11, 25.17], [-3.4, 3.83, 25.05], [-1.77, 5.3, 24.91], [-0.0, 6.59, 7.12], [-8.55, 4.24, 6.81], [-8.56, 0.4, 7.39], [-6.85, 1.97, 7.5], [-8.56, 0.58, 9.57], [-10.27, 5.8, 9.78], [-0.0, 2.12, 9.78], [-8.56, 3.58, 10.07], [-10.27, 2.15, 12.13], [-8.56, 7.42, 12.38], [-8.56, 3.63, 12.38], [-6.85, 5.11, 12.63], [-8.56, 3.7, 14.66], [-10.27, 1.39, 14.91], [-10.27, 5.18, 14.91], [-8.56, 6.66, 15.16], [-10.27, 5.25, 17.19], [-8.56, 2.94, 17.44], [-8.56, 6.73, 17.44], [-6.85, 0.63, 17.7], [-8.56, 6.8, 19.72], [-10.27, 4.49, 19.97], [-10.27, 0.7, 19.97], [-8.56, 2.18, 20.23], [-10.27, 0.75, 22.29], [-8.56, 6.08, 22.65], [-8.57, 2.23, 22.6], [-6.87, 3.77, 22.87], [-8.61, 2.32, 24.91], [-0.06, 0.01, 25.31], [-0.07, 3.97, 25.04], [-8.51, 5.22, 25.65], [-0.14, 1.45, 45.03], [-8.49, 5.31, 44.93], [-5.63, 5.76, 44.03], [-1.23, 4.19, 44.26], [-3.67, 4.3, 43.56], [-0.29, 6.55, 44.05], [-7.37, 6.17, 43.82], [-0.94, 2.46, 43.78], [-8.25, 2.71, 44.56], [-4.77, 0.56, 43.34], [-7.47, 0.42, 43.81], [-2.52, 1.8, 43.21], [-10.0, 2.39, 42.4], [-7.93, 5.7, 42.15], [-5.19, 2.93, 42.09], [-3.42, 6.37, 42.03], [-0.6, 6.68, 41.25], [-5.88, 0.43, 40.9], [-8.6, 0.52, 40.94], [-5.78, 5.45, 40.69], [-2.2, 6.0, 40.74], [-5.69, 2.18, 40.53], [-2.12, 1.69, 40.57], [-9.54, 4.27, 40.54], [-2.1, 4.22, 40.55], [-7.26, 2.92, 40.06], [-4.48, 2.54, 39.21], [-2.67, 6.75, 39.13], [-10.11, 1.85, 39.07], [-8.29, 6.05, 39.0], [-5.56, 5.71, 38.05], [-0.46, 4.39, 37.78], [-3.22, 4.31, 37.72], [-0.39, 6.9, 37.64], [-7.17, 6.41, 37.62], [-0.32, 2.63, 37.5], [-7.09, 3.12, 37.48], [-4.24, 0.51, 37.41], [-6.99, 0.59, 37.33], [-1.9, 1.84, 37.07], [-9.45, 2.31, 36.12], [-7.64, 5.59, 36.05], [-4.78, 3.0, 35.98], [-2.97, 6.28, 35.91], [-0.24, 6.75, 34.96], [-5.43, 0.43, 34.71], [-8.18, 0.5, 34.62], [-5.34, 5.48, 34.55], [-1.83, 5.97, 34.54], [-5.26, 2.18, 34.42], [-1.76, 1.69, 34.39], [-9.2, 4.28, 34.31], [-1.69, 4.21, 34.25], [-6.86, 2.89, 33.98], [-4.13, 2.54, 33.04], [-2.31, 6.75, 32.96], [-9.75, 1.85, 32.9], [-7.93, 6.05, 32.82], [-5.15, 5.76, 31.94], [-0.1, 4.39, 31.66], [-2.88, 4.3, 31.6], [-0.06, 6.9, 31.51], [-6.74, 6.49, 31.5], [-10.2, 2.66, 31.32], [-6.7, 3.22, 31.39], [-3.82, 0.53, 31.14], [-6.61, 0.68, 31.19], [-1.54, 1.95, 30.84], [-9.01, 2.45, 29.95], [-7.13, 5.81, 29.87], [-4.68, 2.88, 29.82], [-2.38, 6.02, 29.77], [-10.0, 6.92, 28.86], [-5.17, 0.54, 28.1], [-7.76, 0.63, 28.74], [-4.63, 5.62, 28.06], [-1.27, 6.08, 28.32], [-4.99, 2.35, 28.1], [-1.46, 2.05, 28.11], [-8.58, 4.55, 28.22], [-0.74, 4.45, 27.59], [-6.6, 3.02, 27.56], [-3.59, 3.12, 27.26], [-2.11, 7.26, 27.32]], "relaxed_positions_A": [[-6.85, 6.59, 7.12], [-5.13, 4.24, 6.81], [-5.14, 0.4, 7.39], [-3.43, 1.97, 7.5], [-5.14, 0.58, 9.57], [-6.85, 5.8, 9.78], [-6.85, 2.12, 9.78], [-5.14, 3.58, 10.07], [-6.85, 2.15, 12.13], [-5.14, 7.42, 12.38], [-5.14, 3.63, 12.38], [-3.42, 5.11, 12.63], [-5.14, 3.7, 14.66], [-6.85, 1.39, 14.91], [-6.85, 5.18, 14.91], [-5.14, 6.66, 15.16], [-6.85, 5.25, 17.19], [-5.14, 2.94, 17.44], [-5.14, 6.73, 17.44], [-3.42, 0.63, 17.7], [-5.14, 6.8, 19.72], [-6.85, 4.49, 19.97], [-6.85, 0.7, 19.97], [-5.14, 2.18, 20.23], [-6.86, 0.74, 22.26], [-5.12, 6.05, 22.56], [-5.14, 2.23, 22.49], [-3.44, 3.68, 22.71], [-5.15, 2.3, 24.69], [-6.81, 0.1, 25.17], [-6.82, 3.72, 25.05], [-5.14, 5.22, 25.44], [-3.43, 6.59, 7.12], [-1.7, 4.24, 6.81], [-1.71, 0.4, 7.39], [-0.0, 1.97, 7.5], [-1.71, 0.58, 9.57], [-3.42, 5.8, 9.78], [-3.43, 2.12, 9.78], [-1.71, 3.58, 10.07], [-3.42, 2.15, 12.13], [-1.71, 7.42, 12.38], [-1.71, 3.63, 12.38], [0.0, 5.11, 12.63], [-1.71, 3.7, 14.66], [-3.42, 1.39, 14.91], [-3.42, 5.18, 14.91], [-1.71, 6.66, 15.16], [-3.42, 5.25, 17.19], [-1.71, 2.94, 17.44], [-1.71, 6.73, 17.44], [0.0, 0.63, 17.7], [-1.71, 6.8, 19.72], [-3.42, 4.49, 19.97], [-3.42, 0.7, 19.97], [-1.71, 2.18, 20.23], [-3.42, 0.77, 22.23], [-1.73, 6.05, 22.39], [-1.71, 2.22, 22.5], [-10.25, 3.73, 22.75], [-1.64, 2.34, 24.84], [-3.48, 0.1, 25.04], [-3.4, 3.81, 24.94], [-1.77, 5.24, 24.84], [-0.0, 6.59, 7.12], [-8.55, 4.24, 6.81], [-8.56, 0.4, 7.39], [-6.85, 1.97, 7.5], [-8.56, 0.58, 9.57], [-10.27, 5.8, 9.78], [-0.0, 2.12, 9.78], [-8.56, 3.58, 10.07], [-10.27, 2.15, 12.13], [-8.56, 7.42, 12.38], [-8.56, 3.63, 12.38], [-6.85, 5.11, 12.63], [-8.56, 3.7, 14.66], [-10.27, 1.39, 14.91], [-10.27, 5.18, 14.91], [-8.56, 6.66, 15.16], [-10.27, 5.25, 17.19], [-8.56, 2.94, 17.44], [-8.56, 6.73, 17.44], [-6.85, 0.63, 17.7], [-8.56, 6.8, 19.72], [-10.27, 4.49, 19.97], [-10.27, 0.7, 19.97], [-8.56, 2.18, 20.23], [-10.28, 0.76, 22.25], [-8.56, 6.07, 22.57], [-8.57, 2.22, 22.54], [-6.87, 3.73, 22.81], [-8.61, 2.31, 24.83], [-0.07, -0.01, 25.18], [-0.07, 3.92, 24.93], [-8.51, 5.18, 25.5], [-0.15, 1.46, 44.88], [-8.5, 5.32, 44.78], [-5.64, 5.77, 43.89], [-1.24, 4.2, 44.12], [-3.68, 4.31, 43.41], [-0.29, 6.56, 43.9], [-7.38, 6.17, 43.68], [-0.95, 2.47, 43.63], [-8.26, 2.72, 44.41], [-4.78, 0.57, 43.19], [-7.48, 0.42, 43.67], [-2.53, 1.8, 43.06], [-10.01, 2.39, 42.26], [-7.94, 5.7, 42.0], [-5.2, 2.93, 41.95], [-3.43, 6.38, 41.88], [-0.61, 6.69, 41.1], [-5.88, 0.43, 40.75], [-8.61, 0.52, 40.8], [-5.79, 5.46, 40.55], [-2.21, 6.0, 40.59], [-5.7, 2.18, 40.38], [-2.13, 1.69, 40.43], [-9.55, 4.27, 40.4], [-2.1, 4.23, 40.41], [-7.27, 2.92, 39.92], [-4.49, 2.54, 39.07], [-2.68, 6.76, 38.99], [-10.12, 1.85, 38.93], [-8.3, 6.06, 38.85], [-5.57, 5.71, 37.91], [-0.47, 4.39, 37.63], [-3.23, 4.32, 37.57], [-0.4, 6.91, 37.5], [-7.17, 6.42, 37.47], [-0.32, 2.63, 37.35], [-7.1, 3.12, 37.34], [-4.25, 0.52, 37.26], [-7.0, 0.6, 37.19], [-1.91, 1.85, 36.93], [-9.46, 2.31, 35.98], [-7.65, 5.6, 35.91], [-4.79, 3.01, 35.84], [-2.97, 6.29, 35.77], [-0.25, 6.75, 34.81], [-5.44, 0.43, 34.56], [-8.19, 0.51, 34.48], [-5.35, 5.49, 34.41], [-1.84, 5.97, 34.39], [-5.26, 2.19, 34.27], [-1.77, 1.7, 34.25], [-9.21, 4.28, 34.17], [-1.7, 4.21, 34.1], [-6.87, 2.9, 33.83], [-4.13, 2.54, 32.89], [-2.32, 6.76, 32.81], [-9.76, 1.85, 32.75], [-7.94, 6.06, 32.67], [-5.15, 5.76, 31.81], [-0.1, 4.39, 31.53], [-2.88, 4.3, 31.45], [-0.08, 6.9, 31.34], [-6.74, 6.5, 31.36], [-10.2, 2.66, 31.17], [-6.69, 3.23, 31.24], [-3.82, 0.54, 30.96], [-6.6, 0.68, 31.07], [-1.53, 1.95, 30.68], [-8.97, 2.46, 29.82], [-7.12, 5.84, 29.72], [-4.68, 2.92, 29.67], [-2.31, 6.05, 29.69], [-9.99, 6.95, 28.67], [-5.12, 0.56, 28.02], [-7.73, 0.65, 28.59], [-4.59, 5.63, 27.9], [-1.26, 6.07, 28.19], [-4.97, 2.37, 27.95], [-1.45, 2.01, 27.91], [-8.56, 4.55, 28.07], [-0.72, 4.43, 27.51], [-6.59, 3.01, 27.4], [-3.56, 3.14, 27.12], [-2.16, 7.21, 27.2]], "largest_force_eV_per_A": 0.073}, "notes_on_the_results": {"warnings": ["Ba₂TiO₄'s bare levels, and so the dipole, are those of its partly filled plane, and may be far from a real surface's. So may the line-up, where the crystals hardly bond."]}, "run_times": ["structure search with the learned potential PET-MAD and D3 (180 atoms): 466 s on 16 vCPUs (AMD EPYC).", "r²SCAN+rVV10 potentials and edges of a bulk crystal in our DFT code, 2 runs (4 to 28 atoms): 5 to 15 s each on 16 vCPUs (AMD EPYC).", "HSE06 band edges of a bulk crystal in our DFT code (4 atoms): 30 s on 16 vCPUs (Intel Xeon).", "HSE06 band edges of a bulk crystal in our DFT code (28 atoms): 9 s on 60 vCPUs (AMD EPYC).", "r²SCAN+rVV10 relaxation of a slab in our DFT code, 3 runs (84 to 180 atoms): 79 to 473 s each on 16 vCPUs (AMD EPYC, Intel Xeon).", "r²SCAN+rVV10 single point of a slab in our DFT code, 3 runs (84 to 180 atoms): 38 to 158 s each on 16 vCPUs (AMD EPYC, Intel Xeon)."]}